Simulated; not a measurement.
{"material": "Fm-3m HoN(100) on P-3m1 ZrSe₂(0001)", "family": "junctions of semiconductors and insulators", "design": {"substrate": "ZrSe2", "film": "HoN", "fit": 1}, "method": "One abrupt interface between two stoichiometric slabs in vacuum, at 0 K, with the film strained to the substrate. Indices are on the axes of each space group's standard setting. Each crystal was relaxed beforehand in r²SCAN+rVV10 in VASP. The learned potential PET-MAD ranked its faces and endings, and with D3 chose the arrangement, and but for magnetic metals and some other magnets set the film's thinning and inner displacements and each slab's far face, which DFT holds as they are. r²SCAN+rVV10 in our DFT code (PAW, 480 eV, dipole correction) relaxed up to 6 Å on each side of the interface, and the same atoms of each slab alone, for up to three pairs of endings. The values are those of the pair with the highest work of separation less the cost of its two cuts, which is the potential's less what the bare slabs gain in DFT. Band edges are those of the unstrained bulk crystals in HSE06, plus any spin–orbit shift from r²SCAN in VASP, lined up by the atoms' potentials in each slab's middle, and followed to the interface along any field there.", "check_against_measurements": {"summary": "The valence offsets were compared with published measurements on 103 pairs, whatever face was measured, and the conduction offsets on 40, many of them derived from measured gaps. They were 0.91 and 0.93 eV off (root mean square). Half of the valence offsets were within 0.38 eV, but 19 missed by over 1 eV, and the worst by 3.9 eV. Sorted afterwards, those with a face that is said to be made neutral by a partly filled plane, or with a warning of a field, did no better than predicting no change, and those with a gap of over 6 eV were about 1.2 eV off. The work and the dipole are unchecked. About a fifth of the library was added after this comparison: most of its magnets, ordered alloys and semimetals, every crystal of over 24 atoms, and those with Pr, Nd or a noble gas.", "properties": {"valence offset": {"bar": "missed, with a mean error in a change of 0.92 eV, against a bar of 0.35 and 1.76 for predicting no change", "least_change_taken_as_resolved": "0.95 eV"}, "conduction offset": {"bar": "missed, with a mean error in a change of 0.70 eV, against a bar of 0.35 and 1.42 for predicting no change", "least_change_taken_as_resolved": "0.95 eV"}}}, "known_limit": "Where our DFT code holds a lanthanide's 4f shell in the core, it uses pslibrary's PAW files with an added f projector. That projector was set by agreement with VASP, so a repeat in VASP isn't wholly independent.", "warnings": ["The 4f electrons of Ho are held in the core, as for a trivalent atom, by pslibrary's PAW files with an added f projector that was set by agreement with VASP.", "Nothing tests how far the two crystals would react in time, or whether this interface could be grown. Other faces, endings or oxygen contents can give very different values."], "caution": "Some of these results are doubtful; see the notes after them.", "substrate": {"formula": "ZrSe2", "space_group": "P-3m1", "lattice_lengths_A": [3.796, 3.796, 6.192], "face": "(0001)", "cells_in_the_ending": 1, "outer_planes_before_relaxing": "Se, Zr at 1.6 Å", "on_the_relaxed_bare_face": "each element's outermost atom lies at a depth of 0.0 Å for Se and 1.6 Å for Zr", "hse06_gap_eV": 0.85, "r2scan_rvv10_gap_without_spin_orbit_coupling_eV": 0.6, "spin_orbit_coupling_included": true, "bare_ionisation_energy_eV": 5.94, "bare_electron_affinity_eV": 5.1}, "film": {"formula": "HoN", "space_group": "Fm-3m", "lattice_lengths_A": [4.844, 4.844, 4.844], "face": "(100)", "cells_in_the_ending": 1, "outer_planes_before_relaxing": "HoN, HoN at 2.4 Å", "on_the_relaxed_bare_face": "each element's outermost atom lies at a depth of 0.0 Å for Ho and 0.1 Å for N", "note": "The lattice lengths are the unstrained crystal's, and the bare levels the strained film's.", "hse06_gap_eV": 0.83, "r2scan_rvv10_gap_without_spin_orbit_coupling_eV": 0.37, "spin_orbit_coupling_included": true, "bare_ionisation_energy_eV": 3.32, "bare_electron_affinity_eV": 2.49}, "fit": "8 cells of HoN(100) on 7 of ZrSe₂(0001), with [01-1] along [1-100], in 87.3 Å² and 244 atoms; the film is strained by −3.0% and −4.0% in the plane and +1.5% along its normal", "values": {"valence_offset_eV": 0.69, "conduction_offset_eV": 0.68, "work_of_separation_J_per_m2": 0.81, "shortest_distance_across_A": 3.01, "interface_dipole_eV": -1.93, "alignment": "staggered (type II), with the lower conduction edge in ZrSe₂ and the higher valence edge in HoN"}, "standard_errors": {"valence_offset_eV": 0.2, "conduction_offset_eV": 0.2, "interface_dipole_eV": 0.2}, "definitions": {"valence_offset_eV": "The film's valence edge less the substrate's.", "conduction_offset_eV": "The film's conduction edge less the substrate's.", "work_of_separation_J_per_m2": "The energy to part the interface into two relaxed slabs, with the film still strained.", "shortest_distance_across_A": "The shortest distance between an atom of the substrate and one of the film.", "interface_dipole_eV": "How far joining raises the film's levels against the substrate's, from where a common vacuum level puts them.", "standard_errors": "Rough allowances for tied endings, a field in a slab, charge in r²SCAN's bands or a semimetal's gap on the k-mesh. They aren't statistical, and leave out the method's own error."}, "search": ["the learned potential PET-MAD, with D3's dispersion, relaxed 32 placings, and has a work of separation of 1.18 J/m² for this one", "ZrSe₂ ends, before relaxing and in one cell of its face, in Se, Zr at 1.6 Å", "HoN ends, before relaxing and in one cell of its face, in HoN, HoN at 2.4 Å", "the potential has no spin, and was given Y in place of Ho"], "other_endings": [], "bonding": "shortest distance across 3.01 Å (Ho–Se, the film's atom first); contacts within 1.17 times their covalent radii and 0.7 Å of both atoms' shortest: Ho–Se 11.4 per nm² at 3.01–3.64 Å", "structure": {"cell_A": [[0.0, 6.575, 0.0], [-13.286, -3.287, 0.0], [0.0, 0.0, 60.48]], "symbols": "Se Zr Se Se Zr Se Se Zr Se Se Zr Se Se Zr Se Se Zr Se Se Zr Se Se Zr Se Se Zr Se Se Zr Se Se Zr Se Se Zr Se Se Zr Se Se Zr Se Se Zr Se Se Zr Se Se Zr Se Se Zr Se Se Zr Se Se Zr Se Se Zr Se Se Zr Se Se Zr Se Se Zr Se Se Zr Se Se Zr Se Se Zr Se Se Zr Se Ho N Ho N Ho N Ho N Ho N Ho N Ho N Ho N Ho N Ho N Ho N Ho N Ho N Ho N Ho N Ho N Ho N Ho N Ho N Ho N Ho N Ho N Ho N Ho N Ho N Ho N Ho N Ho N Ho N Ho N Ho N Ho N Ho N Ho N Ho N Ho N Ho N Ho N Ho N Ho N Ho N Ho N Ho N Ho N Ho N Ho N Ho N Ho N Ho N Ho N Ho N Ho N Ho N Ho N Ho N Ho N Ho N Ho N Ho N Ho N Ho N Ho N Ho N Ho N Ho N Ho N Ho N Ho N Ho N Ho N Ho N Ho N Ho N Ho N Ho N Ho N Ho N Ho N Ho N Ho N", "substrate_atoms": 84, "positions_from_the_learned_potential_A": [[-9.49, 1.1, 6.8], [-11.39, -0.01, 8.36], [-11.39, 2.19, 9.92], [-9.49, 1.1, 12.94], [-11.39, -0.0, 14.51], [-11.39, 2.19, 16.08], [-9.49, 1.1, 19.13], [-11.39, -0.0, 20.7], [-11.39, 2.19, 22.27], [-9.49, 1.12, 25.25], [-11.39, 0.01, 26.76], [-11.39, 2.2, 28.42], [-5.69, 1.1, 6.8], [-7.6, -0.01, 8.36], [-7.59, 2.19, 9.92], [-5.69, 1.1, 12.94], [-7.59, -0.0, 14.51], [-7.59, 2.19, 16.08], [-5.69, 1.1, 19.13], [-7.59, -0.0, 20.7], [-7.59, 2.19, 22.27], [-5.68, 1.11, 25.25], [-7.58, 0.01, 26.77], [-7.59, 2.2, 28.42], [-7.59, 4.38, 6.8], [-9.49, 3.28, 8.36], [-9.49, -1.09, 9.92], [-7.59, 4.38, 12.94], [-9.49, 3.29, 14.51], [-9.49, -1.1, 16.08], [-7.59, 4.38, 19.13], [-9.49, 3.29, 20.7], [-9.49, -1.1, 22.27], [-7.6, 4.39, 25.25], [-9.49, 3.3, 26.8], [-9.49, -1.07, 28.39], [-1.9, 1.1, 6.8], [-3.8, -0.01, 8.36], [-3.8, 2.19, 9.92], [-1.9, 1.1, 12.94], [-3.8, -0.0, 14.51], [-3.8, 2.19, 16.08], [-1.9, 1.1, 19.13], [-3.8, -0.0, 20.7], [-3.8, 2.19, 22.27], [-1.88, 1.11, 25.24], [-3.78, 0.01, 26.78], [-3.8, 2.21, 28.39], [-3.79, 4.38, 6.8], [-5.7, 3.28, 8.36], [-5.7, -1.09, 9.92], [-3.8, 4.38, 12.94], [-5.69, 3.29, 14.51], [-5.69, -1.1, 16.08], [-3.8, 4.38, 19.13], [-5.69, 3.29, 20.7], [-5.69, -1.1, 22.27], [-3.81, 4.4, 25.24], [-5.71, 3.3, 26.78], [-5.69, -1.08, 28.39], [-11.39, -2.19, 6.8], [-0.0, 6.57, 8.36], [-0.0, 2.19, 9.92], [-11.39, -2.19, 12.94], [0.0, 0.0, 14.51], [-0.0, 2.19, 16.08], [-11.39, -2.19, 19.13], [0.0, 0.0, 20.7], [-0.0, 2.19, 22.27], [-11.39, -2.19, 25.24], [-13.28, -3.28, 26.79], [-0.0, 2.21, 28.39], [-13.28, 1.1, 6.8], [-1.9, 3.28, 8.36], [-1.9, 5.48, 9.92], [-13.29, 1.1, 12.94], [-1.9, 3.29, 14.51], [-1.9, 5.48, 16.08], [-13.29, 1.1, 19.13], [-1.9, 3.29, 20.7], [-1.9, 5.48, 22.27], [-0.0, 4.4, 25.25], [-1.91, 3.3, 26.77], [-1.89, 5.49, 28.41], [-1.4, 0.64, 53.68], [-13.03, -1.0, 53.61], [-13.03, 2.28, 51.22], [-1.4, 0.64, 51.23], [-1.4, 0.64, 48.72], [-13.03, 2.28, 48.72], [-13.03, 2.28, 46.26], [-1.4, 0.64, 46.26], [-1.4, 0.64, 43.8], [-13.03, -1.0, 43.8], [-13.03, 2.28, 41.34], [-1.4, 0.64, 41.34], [-1.4, 0.64, 38.88], [-13.03, 2.28, 38.88], [-13.03, 2.28, 36.42], [-1.4, 0.64, 36.42], [-1.4, 0.63, 33.89], [-13.03, 2.28, 33.96], [-13.03, 2.28, 31.29], [-1.4, 0.63, 31.57], [-1.4, 3.93, 53.68], [-13.03, 2.28, 53.61], [-13.03, -1.0, 51.22], [-1.4, 3.93, 51.23], [-1.4, 3.93, 48.72], [-13.03, -1.0, 48.72], [-13.03, -1.0, 46.26], [-1.4, 3.93, 46.26], [-1.4, 3.93, 43.8], [-13.03, 2.28, 43.8], [-13.03, -1.0, 41.34], [-1.4, 3.93, 41.34], [-1.4, 3.93, 38.88], [-13.03, -1.0, 38.88], [-13.03, -1.0, 36.42], [-1.4, 3.93, 36.42], [-1.4, 3.93, 33.89], [-13.03, -1.0, 33.95], [-13.02, -1.0, 31.4], [-1.4, 3.93, 31.58], [-4.72, 0.64, 53.68], [-3.06, 2.28, 53.61], [-3.06, 5.57, 51.22], [-4.72, 0.64, 51.23], [-4.72, 0.64, 48.72], [-3.06, 5.57, 48.72], [-3.06, 5.57, 46.26], [-4.72, 0.64, 46.26], [-4.72, 0.64, 43.8], [-3.06, 2.28, 43.8], [-3.06, 5.57, 41.34], [-4.72, 0.64, 41.34], [-4.72, 0.64, 38.88], [-3.06, 5.57, 38.88], [-3.06, 5.57, 36.42], [-4.72, 0.64, 36.42], [-4.72, 0.64, 33.89], [-3.06, 5.57, 33.95], [-3.07, 5.57, 31.34], [-4.73, 0.64, 31.58], [-4.72, 3.93, 53.68], [-3.06, 5.57, 53.61], [-3.06, 2.28, 51.22], [-4.72, 3.93, 51.23], [-4.72, 3.93, 48.72], [-3.06, 2.28, 48.72], [-3.06, 2.28, 46.26], [-4.72, 3.93, 46.26], [-4.72, 3.93, 43.8], [-3.06, 5.57, 43.8], [-3.06, 2.28, 41.34], [-4.72, 3.93, 41.34], [-4.72, 3.93, 38.88], [-3.06, 2.28, 38.88], [-3.06, 2.28, 36.42], [-4.72, 3.93, 36.42], [-4.72, 3.93, 33.89], [-3.06, 2.28, 33.94], [-3.06, 2.28, 31.37], [-4.72, 3.93, 31.58], [-8.04, 0.64, 53.68], [-6.38, 2.28, 53.61], [-6.38, -1.0, 51.22], [-8.05, 0.64, 51.23], [-8.04, 0.64, 48.72], [-6.38, -1.0, 48.72], [-6.38, -1.0, 46.26], [-8.04, 0.64, 46.26], [-8.04, 0.64, 43.8], [-6.38, 2.28, 43.8], [-6.38, -1.0, 41.34], [-8.04, 0.64, 41.34], [-8.04, 0.64, 38.88], [-6.38, -1.0, 38.88], [-6.38, -1.0, 36.42], [-8.04, 0.64, 36.42], [-8.05, 0.64, 33.89], [-6.39, -1.0, 33.95], [-6.39, -1.01, 31.37], [-8.05, 0.64, 31.58], [-8.04, 3.93, 53.68], [-6.38, -1.0, 53.61], [-6.38, 2.28, 51.22], [-8.05, 3.93, 51.23], [-8.04, 3.93, 48.72], [-6.38, 2.28, 48.72], [-6.38, 2.28, 46.26], [-8.04, 3.93, 46.26], [-8.04, 3.93, 43.8], [-6.38, -1.0, 43.8], [-6.38, 2.28, 41.34], [-8.04, 3.93, 41.34], [-8.04, 3.93, 38.88], [-6.38, 2.28, 38.88], [-6.38, 2.28, 36.42], [-8.04, 3.93, 36.42], [-8.05, 3.92, 33.89], [-6.38, 2.28, 33.94], [-6.38, 2.28, 31.35], [-8.05, 3.92, 31.58], [-11.37, 0.64, 53.68], [-9.71, 2.28, 53.61], [-9.7, -1.0, 51.22], [-11.37, 0.64, 51.23], [-11.37, 0.64, 48.72], [-9.7, -1.0, 48.72], [-9.7, -1.0, 46.26], [-11.37, 0.64, 46.26], [-11.37, 0.64, 43.8], [-9.7, 2.28, 43.8], [-9.7, -1.0, 41.34], [-11.37, 0.64, 41.34], [-11.37, 0.64, 38.88], [-9.7, -1.0, 38.88], [-9.7, -1.0, 36.42], [-11.37, 0.64, 36.42], [-11.36, 0.65, 33.89], [-9.71, -1.0, 33.94], [-9.71, -1.01, 31.41], [-11.37, 0.65, 31.58], [-11.37, -2.65, 53.68], [-9.71, -1.0, 53.61], [-9.7, 2.28, 51.22], [-11.37, -2.65, 51.23], [-11.37, -2.65, 48.72], [-9.7, 2.28, 48.72], [-9.7, 2.28, 46.26], [-11.37, -2.65, 46.26], [-11.37, -2.65, 43.8], [-9.7, -1.0, 43.8], [-9.7, 2.28, 41.34], [-11.37, -2.65, 41.34], [-11.37, -2.65, 38.88], [-9.7, 2.28, 38.88], [-9.7, 2.28, 36.42], [-11.37, -2.65, 36.42], [-11.37, -2.66, 33.89], [-9.71, 2.28, 33.98], [-9.7, 2.28, 31.27], [-11.37, -2.66, 31.57]], "relaxed_positions_A": [[-9.49, 1.1, 6.8], [-11.39, -0.01, 8.36], [-11.39, 2.19, 9.92], [-9.49, 1.1, 12.94], [-11.39, 0.0, 14.51], [-11.39, 2.19, 16.08], [-9.49, 1.1, 19.13], [-11.39, 0.0, 20.7], [-11.39, 2.19, 22.27], [-9.49, 1.11, 25.28], [-11.39, 0.01, 26.81], [-11.39, 2.2, 28.46], [-5.69, 1.1, 6.8], [-7.6, -0.01, 8.36], [-7.59, 2.19, 9.92], [-5.69, 1.1, 12.94], [-7.59, 0.0, 14.51], [-7.59, 2.19, 16.08], [-5.69, 1.1, 19.13], [-7.59, 0.0, 20.7], [-7.59, 2.19, 22.27], [-5.69, 1.11, 25.28], [-7.59, 0.01, 26.81], [-7.59, 2.2, 28.45], [-7.59, 4.38, 6.8], [-9.49, 3.28, 8.36], [-9.49, -1.09, 9.92], [-7.59, 4.38, 12.94], [-9.49, 3.29, 14.51], [-9.49, -1.1, 16.08], [-7.59, 4.38, 19.13], [-9.49, 3.29, 20.7], [-9.49, -1.1, 22.27], [-7.6, 4.39, 25.28], [-9.49, 3.3, 26.85], [-9.49, -1.08, 28.43], [-1.9, 1.1, 6.8], [-3.8, -0.01, 8.36], [-3.8, 2.19, 9.92], [-1.9, 1.1, 12.94], [-3.8, 0.0, 14.51], [-3.8, 2.19, 16.08], [-1.9, 1.1, 19.13], [-3.8, 0.0, 20.7], [-3.8, 2.19, 22.27], [-1.89, 1.1, 25.28], [-3.79, 0.01, 26.83], [-3.8, 2.2, 28.43], [-3.79, 4.38, 6.8], [-5.7, 3.28, 8.36], [-5.7, -1.09, 9.92], [-3.8, 4.38, 12.94], [-5.69, 3.29, 14.51], [-5.69, -1.1, 16.08], [-3.8, 4.38, 19.13], [-5.69, 3.29, 20.7], [-5.69, -1.1, 22.27], [-3.8, 4.39, 25.28], [-5.7, 3.3, 26.83], [-5.69, -1.08, 28.43], [-11.39, -2.19, 6.8], [-0.0, 6.57, 8.36], [-0.0, 2.19, 9.92], [-11.39, -2.19, 12.94], [0.0, 0.0, 14.51], [0.0, 2.19, 16.08], [-11.39, -2.19, 19.13], [0.0, 0.0, 20.7], [0.0, 2.19, 22.27], [-11.39, -2.19, 25.29], [-13.28, -3.28, 26.85], [-0.0, 2.21, 28.43], [-13.28, 1.1, 6.8], [-1.9, 3.28, 8.36], [-1.9, 5.48, 9.92], [-13.29, 1.1, 12.94], [-1.9, 3.29, 14.51], [-1.9, 5.48, 16.08], [-13.29, 1.1, 19.13], [-1.9, 3.29, 20.7], [-1.9, 5.48, 22.27], [-0.0, 4.4, 25.28], [-1.9, 3.3, 26.82], [-1.9, 5.49, 28.45], [-1.4, 0.64, 53.62], [-13.03, -1.0, 53.55], [-13.03, 2.28, 51.16], [-1.4, 0.64, 51.17], [-1.4, 0.64, 48.66], [-13.03, 2.29, 48.66], [-13.03, 2.29, 46.2], [-1.4, 0.64, 46.2], [-1.4, 0.64, 43.74], [-13.03, -1.0, 43.74], [-13.03, 2.29, 41.28], [-1.4, 0.64, 41.28], [-1.4, 0.64, 38.82], [-13.03, 2.29, 38.82], [-13.03, 2.29, 36.36], [-1.4, 0.64, 36.36], [-1.4, 0.64, 33.88], [-13.03, 2.29, 33.9], [-13.03, 2.29, 31.37], [-1.4, 0.64, 31.58], [-1.4, 3.93, 53.62], [-13.03, 2.28, 53.55], [-13.03, -1.0, 51.16], [-1.4, 3.93, 51.17], [-1.4, 3.93, 48.66], [-13.03, -1.0, 48.66], [-13.03, -1.0, 46.2], [-1.4, 3.93, 46.2], [-1.4, 3.93, 43.74], [-13.03, 2.29, 43.74], [-13.03, -1.0, 41.28], [-1.4, 3.93, 41.28], [-1.4, 3.93, 38.82], [-13.03, -1.0, 38.82], [-13.03, -1.0, 36.36], [-1.4, 3.93, 36.36], [-1.4, 3.93, 33.88], [-13.03, -1.0, 33.92], [-13.03, -1.0, 31.43], [-1.4, 3.93, 31.58], [-4.72, 0.64, 53.62], [-3.07, 2.28, 53.55], [-3.06, 5.57, 51.16], [-4.73, 0.64, 51.17], [-4.72, 0.64, 48.66], [-3.06, 5.57, 48.66], [-3.06, 5.57, 46.2], [-4.72, 0.64, 46.2], [-4.72, 0.64, 43.74], [-3.06, 2.29, 43.74], [-3.06, 5.57, 41.28], [-4.72, 0.64, 41.28], [-4.72, 0.64, 38.82], [-3.06, 5.57, 38.82], [-3.06, 5.57, 36.36], [-4.72, 0.64, 36.36], [-4.72, 0.64, 33.88], [-3.06, 5.57, 33.91], [-3.06, 5.57, 31.39], [-4.73, 0.64, 31.58], [-4.72, 3.93, 53.62], [-3.07, 5.57, 53.55], [-3.06, 2.28, 51.16], [-4.73, 3.93, 51.17], [-4.72, 3.93, 48.66], [-3.06, 2.29, 48.66], [-3.06, 2.29, 46.2], [-4.72, 3.93, 46.2], [-4.72, 3.93, 43.74], [-3.06, 5.57, 43.74], [-3.06, 2.29, 41.28], [-4.72, 3.93, 41.28], [-4.72, 3.93, 38.82], [-3.06, 2.29, 38.82], [-3.06, 2.29, 36.36], [-4.72, 3.93, 36.36], [-4.72, 3.93, 33.88], [-3.06, 2.29, 33.91], [-3.06, 2.29, 31.41], [-4.72, 3.93, 31.58], [-8.05, 0.64, 53.62], [-6.39, 2.28, 53.55], [-6.38, -1.0, 51.16], [-8.05, 0.64, 51.17], [-8.05, 0.64, 48.66], [-6.38, -1.0, 48.66], [-6.38, -1.0, 46.2], [-8.05, 0.64, 46.2], [-8.05, 0.64, 43.74], [-6.38, 2.29, 43.74], [-6.38, -1.0, 41.28], [-8.05, 0.64, 41.28], [-8.05, 0.64, 38.82], [-6.38, -1.0, 38.82], [-6.38, -1.0, 36.36], [-8.05, 0.64, 36.36], [-8.05, 0.64, 33.88], [-6.38, -1.0, 33.91], [-6.38, -1.0, 31.41], [-8.05, 0.64, 31.58], [-8.05, 3.93, 53.62], [-6.39, -1.0, 53.55], [-6.38, 2.28, 51.16], [-8.05, 3.93, 51.17], [-8.05, 3.93, 48.66], [-6.38, 2.29, 48.66], [-6.38, 2.29, 46.2], [-8.05, 3.93, 46.2], [-8.05, 3.93, 43.74], [-6.38, -1.0, 43.74], [-6.38, 2.29, 41.28], [-8.05, 3.93, 41.28], [-8.05, 3.93, 38.82], [-6.38, 2.29, 38.82], [-6.38, 2.29, 36.36], [-8.05, 3.93, 36.36], [-8.05, 3.93, 33.88], [-6.39, 2.29, 33.91], [-6.39, 2.29, 31.39], [-8.04, 3.93, 31.58], [-11.37, 0.64, 53.62], [-9.71, 2.28, 53.55], [-9.71, -1.0, 51.16], [-11.37, 0.64, 51.17], [-11.37, 0.64, 48.66], [-9.71, -1.0, 48.66], [-9.71, -1.0, 46.2], [-11.37, 0.64, 46.2], [-11.37, 0.64, 43.74], [-9.71, 2.29, 43.74], [-9.71, -1.0, 41.28], [-11.37, 0.64, 41.28], [-11.37, 0.64, 38.82], [-9.71, -1.0, 38.82], [-9.71, -1.0, 36.36], [-11.37, 0.64, 36.36], [-11.37, 0.65, 33.88], [-9.71, -1.0, 33.92], [-9.71, -1.0, 31.43], [-11.37, 0.64, 31.58], [-11.37, -2.65, 53.62], [-9.71, -1.0, 53.55], [-9.71, 2.28, 51.16], [-11.37, -2.64, 51.17], [-11.37, -2.65, 48.66], [-9.71, 2.29, 48.66], [-9.71, 2.29, 46.2], [-11.37, -2.65, 46.2], [-11.37, -2.65, 43.74], [-9.71, -1.0, 43.74], [-9.71, 2.29, 41.28], [-11.37, -2.65, 41.28], [-11.37, -2.65, 38.82], [-9.71, 2.29, 38.82], [-9.71, 2.29, 36.36], [-11.37, -2.65, 36.36], [-11.37, -2.65, 33.88], [-9.71, 2.29, 33.9], [-9.71, 2.29, 31.37], [-11.37, -2.64, 31.58]], "largest_force_eV_per_A": 0.023}, "notes_on_the_results": {"warnings": ["The slab of HoN carries a field, by which its levels are put 0.18 eV higher at the interface than in its middle. The values are less sure for that.", "In r²SCAN's narrower gaps the two crystals' bands overlap, so charge that passes between them may make the offsets too small."]}, "run_times": ["structure search with the learned potential PET-MAD and D3 (244 atoms): 216 s on 16 vCPUs (Intel Xeon).", "r²SCAN+rVV10 potentials and edges of a bulk crystal in our DFT code, 2 runs (2 to 3 atoms): 5 to 6 s each on 16 vCPUs (AMD EPYC).", "HSE06 band edges of a bulk crystal in our DFT code (3 atoms): 7 s on 16 vCPUs (AMD EPYC).", "HSE06 band edges of a bulk crystal in our DFT code (2 atoms): 7 s on 16 vCPUs (AMD EPYC).", "r²SCAN+rVV10 relaxation of a slab in our DFT code, 3 runs (84 to 244 atoms): 158 to 3,311 s each on 16 vCPUs (Intel Xeon).", "r²SCAN+rVV10 single point of a slab in our DFT code, 3 runs (84 to 244 atoms): 124 to 1,195 s each on 16 vCPUs (Intel Xeon)."]}